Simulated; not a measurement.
{"material": "Cm AlGa₃N₄(010) [wurtzite (11-20)] on Fdd2 TiP₂S₆(100)", "family": "junctions of semiconductors and insulators", "design": {"substrate": "TiP2S6", "film": "AlGa3N4", "fit": 1}, "method": "One abrupt interface between two stoichiometric slabs in vacuum, at 0 K, with the film strained to the substrate. Indices are on the axes of each space group's standard setting. Each crystal was relaxed beforehand in r²SCAN+rVV10 in VASP. The learned potential PET-MAD ranked its faces and endings, and with D3 chose the arrangement, and but for magnetic metals and some other magnets set the film's thinning and inner displacements and each slab's far face, which DFT holds as they are. r²SCAN+rVV10 in our DFT code (PAW, 480 eV, dipole correction) relaxed up to 6 Å on each side of the interface, and the same atoms of each slab alone, for up to three pairs of endings. The values are those of the pair with the highest work of separation less the cost of its two cuts, which is the potential's less what the bare slabs gain in DFT. Band edges are those of the unstrained bulk crystals in HSE06, plus any spin–orbit shift from r²SCAN in VASP, lined up by the atoms' potentials in each slab's middle, and followed to the interface along any field there.", "check_against_measurements": {"summary": "The valence offsets were compared with published measurements on 103 pairs, whatever face was measured, and the conduction offsets on 40, many of them derived from measured gaps. They were 0.91 and 0.93 eV off (root mean square). Half of the valence offsets were within 0.38 eV, but 19 missed by over 1 eV, and the worst by 3.9 eV. Sorted afterwards, those with a face that is said to be made neutral by a partly filled plane, or with a warning of a field, did no better than predicting no change, and those with a gap of over 6 eV were about 1.2 eV off. The work and the dipole are unchecked. About a fifth of the library was added after this comparison: most of its magnets, ordered alloys and semimetals, every crystal of over 24 atoms, and those with Pr, Nd or a noble gas.", "properties": {"valence offset": {"bar": "missed, with a mean error in a change of 0.92 eV, against a bar of 0.35 and 1.76 for predicting no change", "least_change_taken_as_resolved": "0.95 eV"}, "conduction offset": {"bar": "missed, with a mean error in a change of 0.70 eV, against a bar of 0.35 and 1.42 for predicting no change", "least_change_taken_as_resolved": "0.95 eV"}}}, "known_limit": "Our DFT code often warns that a k-mesh, which is shifted off Γ, lacks the crystal's symmetry. For 107 bulk crystals with that warning, the HSE06 gaps were within 0.1 eV of VASP's. Its effect on the slabs is untested.", "warnings": ["AlGa₃N₄ is a small ordered cell, which stands for a crystal whose mixed atoms are usually disordered. Its gap and band edges may differ from a random one's by a few tenths of an eV.", "Nothing tests how far the two crystals would react in time, or whether this interface could be grown. Other faces, endings or oxygen contents can give very different values."], "caution": "Some of these results are doubtful; see the notes after them.", "substrate": {"formula": "TiP2S6", "space_group": "Fdd2", "lattice_lengths_A": [7.633, 11.07, 21.064], "face": "(100)", "cells_in_the_ending": 1, "outer_planes_before_relaxing": "S₂, P at 1.2 Å, TiS₄ at 2.0 Å, P₂ at 3.0 Å (the cut goes through a plane of TiS₆, and leaves it partly filled, with S₂)", "on_the_relaxed_bare_face": "each element's outermost atom lies at a depth of 0.0 Å for S, 1.1 Å for P and 2.2 Å for Ti", "hse06_gap_eV": 2.33, "r2scan_rvv10_gap_without_spin_orbit_coupling_eV": 1.57, "spin_orbit_coupling_included": false, "bare_ionisation_energy_eV": 7.03, "bare_electron_affinity_eV": 4.71}, "film": {"formula": "AlGa3N4", "space_group": "Cm", "lattice_lengths_A": [11.642, 3.161, 5.475], "face": "(010)", "cells_in_the_ending": 1, "outer_planes_before_relaxing": "AlGa₃N₄, AlGa₃N₄ at 1.6 Å", "on_the_relaxed_bare_face": "each element's outermost atom lies at a depth of 0.0 Å for N, 0.2 Å for Ga and 0.3 Å for Al", "note": "The lattice lengths are the unstrained crystal's, and the bare levels the strained film's.", "hse06_gap_eV": 3.73, "r2scan_rvv10_gap_without_spin_orbit_coupling_eV": 2.87, "spin_orbit_coupling_included": true, "bare_ionisation_energy_eV": 6.74, "bare_electron_affinity_eV": 3.01}, "fit": "2 cells of AlGa₃N₄(010) on 1 of TiP₂S₆(100), with [001] along [010], in 116.6 Å² and 282 atoms; the film is strained by +2.5% and +1.1% in the plane and −0.9% along its normal", "values": {"valence_offset_eV": 0.09, "conduction_offset_eV": 1.5, "work_of_separation_J_per_m2": 0.52, "shortest_distance_across_A": 1.67, "interface_dipole_eV": -0.2, "alignment": "between types I and II, as the two valence edges are nearly level"}, "standard_errors": {}, "definitions": {"valence_offset_eV": "The film's valence edge less the substrate's.", "conduction_offset_eV": "The film's conduction edge less the substrate's.", "work_of_separation_J_per_m2": "The energy to part the interface into two relaxed slabs, with the film still strained.", "shortest_distance_across_A": "The shortest distance between an atom of the substrate and one of the film.", "interface_dipole_eV": "How far joining raises the film's levels against the substrate's, from where a common vacuum level puts them."}, "search": ["the learned potential PET-MAD, with D3's dispersion, relaxed 32 placings, and has a work of separation of 0.51 J/m² for this one", "TiP₂S₆ ends, before relaxing and in one cell of its face, in S₂, P at 1.2 Å, TiS₄ at 2.0 Å, P₂ at 3.0 Å (the cut goes through a plane of TiS₆, and leaves it partly filled, with S₂)", "AlGa₃N₄ ends, before relaxing and in one cell of its face, in AlGa₃N₄, AlGa₃N₄ at 1.6 Å", "AlGa₃N₄'s indices are on its ordered cell's axes, and its (010) is the (11-20) face of its parent wurtzite"], "other_endings": [], "bonding": "shortest distance across 1.67 Å (N–P, the film's atom first); contacts within 1.17 times their covalent radii and 0.7 Å of both atoms' shortest: N–P 0.9 per nm² at 1.67 Å, Al–S 0.9 per nm² at 2.27 Å, Ga–S 1.7 per nm² at 2.36–2.51 Å", "structure": {"cell_A": [[11.07, 0.0, 0.0], [-5.535, 10.532, 0.0], [0.0, 0.0, 53.76]], "symbols": "S S P S S Ti S S P P S S S Ti S S S P P S S S Ti S S S P P S S S Ti S S S P P S S S Ti S S S P P S S S Ti S S S P P S S S Ti S S S P P S S S Ti S S S P P S S S Ti S S S P P S S Ti S S P S S Ga Ga Ga Al N N N N Ga Ga Ga Al N N N N Ga Ga Ga Al N N N N Ga Ga Ga Al N N N N Ga Ga Ga Al N N N N Ga Ga Ga Al N N N N Ga Ga Ga Al N N N N Ga Ga Ga Al N N N N Ga Ga Ga Al N N N N Ga Ga Ga Al N N N N Ga Ga Ga Al N N N N Ga Ga Ga Al N N N N Ga Ga Ga Al N N N N Ga Ga Ga Al N N N N Ga Ga Ga Al N N N N Ga Ga Ga Al N N N N Ga Ga Ga Al N N N N Ga Ga Ga Al N N N N Ga Ga Ga Al N N N N Ga Ga Ga Al N N N N Ga Ga Ga Al N N N N Ga Ga Ga Al N N N N Ga Ga Ga Al N N N N Ga Ga Ga Al N N N N", "substrate_atoms": 90, "positions_from_the_learned_potential_A": [[7.41, 0.26, 7.38], [8.14, 3.62, 7.65], [7.43, 1.81, 8.48], [5.14, 5.65, 8.91], [5.78, 2.41, 9.53], [7.09, 4.41, 9.54], [-0.29, 1.65, 9.39], [5.67, 8.95, 9.26], [8.92, 1.78, 10.16], [5.96, 7.12, 10.02], [8.62, 3.55, 11.17], [2.42, 0.29, 10.96], [-3.23, 6.52, 10.48], [11.05, 0.0, 11.15], [2.9, 7.03, 11.37], [8.65, 0.18, 11.36], [2.54, 3.62, 11.27], [4.83, 7.13, 11.94], [2.09, 1.85, 12.18], [5.47, 8.81, 12.88], [0.33, 5.54, 12.93], [0.23, 1.64, 12.95], [2.75, 5.27, 13.05], [5.33, 1.66, 13.18], [5.2, 5.48, 13.03], [0.22, 8.88, 13.2], [3.46, 1.86, 13.91], [0.7, 7.12, 14.12], [3.02, 3.61, 14.83], [7.96, 0.27, 14.85], [2.56, 6.91, 14.87], [5.54, 0.01, 14.97], [-2.56, 6.91, 15.07], [3.11, 0.27, 15.09], [8.05, 3.61, 15.11], [-0.7, 7.12, 15.82], [7.61, 1.86, 16.03], [-0.25, 8.88, 16.74], [5.88, 5.54, 16.75], [5.75, 1.64, 16.78], [-2.77, 5.27, 16.88], [-0.21, 1.64, 16.98], [-0.34, 5.54, 17.0], [5.79, 8.88, 17.02], [9.0, 1.86, 17.73], [6.23, 7.12, 17.93], [8.56, 3.61, 18.64], [2.43, 0.27, 18.66], [-2.98, 6.91, 18.69], [0.0, 0.01, 18.79], [2.98, 6.91, 18.89], [8.64, 0.27, 18.91], [2.51, 3.61, 18.93], [4.84, 7.12, 19.64], [2.07, 1.86, 19.84], [5.28, 8.88, 20.55], [0.34, 5.54, 20.57], [0.21, 1.64, 20.6], [2.77, 5.27, 20.69], [5.32, 1.64, 20.79], [5.19, 5.54, 20.82], [0.25, 8.88, 20.84], [3.46, 1.86, 21.55], [0.72, 7.12, 21.75], [3.0, 3.61, 22.47], [7.97, 0.22, 22.48], [2.59, 6.93, 22.48], [5.54, 0.01, 22.58], [-2.47, 6.92, 22.81], [3.12, 0.27, 22.75], [8.4, 3.51, 22.74], [-0.6, 7.16, 23.53], [7.68, 1.83, 23.64], [-0.14, 8.93, 24.41], [6.12, 5.21, 24.3], [5.76, 1.77, 24.27], [-2.59, 5.17, 24.5], [-0.41, 0.88, 24.98], [-0.21, 5.61, 24.75], [5.39, 8.27, 24.44], [8.88, 1.67, 25.49], [6.14, 6.77, 25.61], [8.85, 3.53, 26.25], [-3.04, 6.82, 26.36], [4.32, 9.46, 26.16], [2.98, 7.09, 26.69], [7.94, 0.34, 26.72], [4.73, 6.17, 27.34], [5.94, 9.16, 27.56], [5.1, 4.19, 27.12], [5.77, 2.04, 46.15], [7.22, 4.68, 46.13], [5.75, 7.29, 46.14], [1.67, 9.92, 46.11], [5.56, 3.86, 46.29], [7.41, 6.49, 46.38], [0.07, 9.11, 46.33], [7.38, 1.15, 46.34], [-2.72, 7.19, 44.86], [-0.92, 9.81, 44.85], [8.34, 1.9, 44.86], [4.62, 4.53, 44.83], [2.76, 9.17, 44.8], [4.62, 1.24, 44.82], [2.84, 3.89, 44.81], [4.62, 6.46, 44.82], [5.56, 1.93, 43.22], [7.39, 4.55, 43.21], [5.56, 7.18, 43.21], [1.86, 9.81, 43.21], [5.52, 3.92, 43.23], [7.4, 6.52, 43.25], [0.06, 9.16, 43.24], [7.39, 1.21, 43.24], [-2.74, 7.19, 41.67], [-0.91, 9.81, 41.67], [8.32, 1.91, 41.67], [4.63, 4.54, 41.67], [2.76, 9.18, 41.67], [4.62, 1.25, 41.67], [2.83, 3.89, 41.67], [4.62, 6.48, 41.67], [5.56, 1.92, 40.1], [7.39, 4.54, 40.11], [5.55, 7.17, 40.1], [1.86, 9.81, 40.11], [5.53, 3.92, 40.11], [7.39, 6.52, 40.1], [0.06, 9.16, 40.11], [7.39, 1.21, 40.1], [-2.74, 7.19, 38.54], [-0.91, 9.81, 38.54], [8.32, 1.91, 38.54], [4.63, 4.54, 38.54], [2.76, 9.18, 38.54], [4.62, 1.25, 38.54], [2.83, 3.89, 38.54], [4.62, 6.48, 38.54], [5.56, 1.92, 36.97], [7.39, 4.54, 36.97], [5.55, 7.17, 36.97], [1.86, 9.81, 36.97], [5.53, 3.92, 36.97], [7.39, 6.52, 36.97], [0.06, 9.16, 36.97], [7.39, 1.21, 36.97], [-2.74, 7.19, 35.4], [-0.91, 9.81, 35.4], [8.32, 1.91, 35.4], [4.63, 4.54, 35.4], [2.76, 9.18, 35.4], [4.62, 1.25, 35.4], [2.83, 3.89, 35.4], [4.62, 6.48, 35.4], [5.56, 1.93, 33.84], [7.39, 4.55, 33.85], [5.55, 7.17, 33.82], [1.87, 9.81, 33.85], [5.52, 3.92, 33.85], [7.39, 6.52, 33.82], [0.07, 9.15, 33.85], [7.38, 1.2, 33.84], [-2.73, 7.19, 32.27], [-0.9, 9.8, 32.31], [8.33, 1.91, 32.3], [4.62, 4.53, 32.29], [2.76, 9.19, 32.31], [4.63, 1.25, 32.28], [2.82, 3.89, 32.3], [4.63, 6.47, 32.2], [5.59, 1.9, 30.68], [7.38, 4.53, 30.68], [5.62, 7.2, 30.66], [1.89, 9.81, 30.71], [5.53, 3.89, 30.74], [7.4, 6.5, 30.64], [0.11, 9.15, 30.71], [7.39, 1.2, 30.71], [-2.52, 7.27, 29.26], [-1.04, 9.95, 29.4], [8.51, 2.0, 29.35], [4.5, 4.4, 29.28], [2.85, 9.16, 29.29], [4.62, 1.24, 29.15], [2.79, 3.81, 29.26], [4.64, 6.36, 29.01], [0.23, 2.04, 46.15], [1.68, 4.68, 46.13], [0.21, 7.29, 46.14], [-3.86, 9.92, 46.11], [0.03, 3.86, 46.29], [1.87, 6.49, 46.38], [5.61, 9.11, 46.33], [1.84, 1.15, 46.34], [2.82, 7.19, 44.86], [4.61, 9.81, 44.85], [2.81, 1.9, 44.86], [-0.92, 4.53, 44.83], [-2.77, 9.17, 44.8], [10.16, 1.24, 44.82], [8.37, 3.89, 44.81], [-0.91, 6.46, 44.82], [0.03, 1.93, 43.22], [1.85, 4.55, 43.21], [0.03, 7.18, 43.21], [-3.68, 9.81, 43.21], [-0.02, 3.92, 43.23], [1.87, 6.52, 43.25], [5.59, 9.16, 43.24], [1.86, 1.21, 43.24], [2.79, 7.19, 41.67], [4.63, 9.81, 41.67], [2.78, 1.91, 41.67], [-0.91, 4.54, 41.67], [-2.78, 9.18, 41.67], [10.16, 1.25, 41.67], [8.36, 3.89, 41.67], [-0.92, 6.48, 41.67], [0.03, 1.92, 40.1], [1.86, 4.54, 40.11], [0.02, 7.17, 40.1], [-3.67, 9.81, 40.11], [-0.01, 3.92, 40.11], [1.86, 6.52, 40.1], [5.6, 9.16, 40.11], [1.85, 1.21, 40.1], [2.79, 7.19, 38.54], [4.63, 9.81, 38.54], [2.78, 1.91, 38.54], [-0.91, 4.54, 38.54], [-2.78, 9.18, 38.54], [10.16, 1.25, 38.54], [8.36, 3.89, 38.54], [-0.92, 6.48, 38.54], [0.03, 1.92, 36.97], [1.86, 4.54, 36.97], [0.02, 7.17, 36.97], [-3.67, 9.81, 36.97], [-0.01, 3.92, 36.97], [1.86, 6.52, 36.97], [5.6, 9.16, 36.97], [1.85, 1.21, 36.97], [2.79, 7.19, 35.4], [4.63, 9.81, 35.4], [2.78, 1.91, 35.4], [-0.91, 4.54, 35.4], [-2.78, 9.18, 35.4], [10.16, 1.25, 35.4], [8.36, 3.89, 35.4], [-0.92, 6.48, 35.4], [0.03, 1.93, 33.85], [1.86, 4.55, 33.85], [0.03, 7.17, 33.83], [-3.68, 9.8, 33.85], [-0.01, 3.92, 33.86], [1.87, 6.52, 33.82], [5.6, 9.15, 33.85], [1.85, 1.2, 33.85], [2.8, 7.21, 32.24], [4.63, 9.81, 32.3], [2.79, 1.9, 32.31], [-0.91, 4.54, 32.31], [-2.77, 9.17, 32.31], [10.17, 1.26, 32.29], [8.36, 3.9, 32.3], [-0.89, 6.48, 32.26], [0.04, 1.92, 30.69], [1.84, 4.53, 30.7], [0.05, 7.16, 30.64], [-3.66, 9.77, 30.71], [-0.0, 3.91, 30.75], [1.89, 6.51, 30.62], [5.62, 9.14, 30.74], [1.84, 1.17, 30.73], [2.84, 7.33, 29.16], [4.57, 9.93, 29.28], [2.93, 1.99, 29.4], [-1.08, 4.62, 29.41], [-2.67, 9.11, 29.29], [10.18, 1.25, 29.19], [8.38, 3.83, 29.23], [-0.89, 6.39, 29.16]], "relaxed_positions_A": [[7.41, 0.26, 7.38], [8.14, 3.62, 7.65], [7.43, 1.81, 8.48], [5.14, 5.65, 8.91], [5.78, 2.41, 9.53], [7.09, 4.41, 9.54], [-0.29, 1.65, 9.39], [5.67, 8.95, 9.26], [8.92, 1.78, 10.16], [5.96, 7.12, 10.02], [8.62, 3.55, 11.17], [2.42, 0.29, 10.96], [-3.23, 6.52, 10.48], [11.05, 0.0, 11.15], [2.9, 7.03, 11.37], [8.65, 0.18, 11.36], [2.54, 3.62, 11.27], [4.83, 7.13, 11.94], [2.09, 1.85, 12.18], [5.47, 8.81, 12.88], [0.33, 5.54, 12.93], [0.23, 1.64, 12.95], [2.75, 5.27, 13.05], [5.33, 1.66, 13.18], [5.2, 5.48, 13.03], [0.22, 8.88, 13.2], [3.46, 1.86, 13.91], [0.7, 7.12, 14.12], [3.02, 3.61, 14.83], [7.96, 0.27, 14.85], [2.56, 6.91, 14.87], [5.54, 0.01, 14.97], [-2.56, 6.91, 15.07], [3.11, 0.27, 15.09], [8.05, 3.61, 15.11], [-0.7, 7.12, 15.82], [7.61, 1.86, 16.03], [-0.25, 8.88, 16.74], [5.88, 5.54, 16.75], [5.75, 1.64, 16.78], [-2.77, 5.27, 16.88], [-0.21, 1.64, 16.98], [-0.34, 5.54, 17.0], [5.79, 8.88, 17.02], [9.0, 1.86, 17.73], [6.23, 7.12, 17.93], [8.56, 3.61, 18.64], [2.43, 0.27, 18.66], [-2.98, 6.91, 18.69], [0.0, 0.01, 18.79], [2.98, 6.91, 18.89], [8.64, 0.27, 18.91], [2.51, 3.61, 18.93], [4.84, 7.12, 19.64], [2.07, 1.86, 19.84], [5.28, 8.88, 20.55], [0.34, 5.54, 20.57], [0.21, 1.64, 20.6], [2.77, 5.27, 20.69], [5.32, 1.64, 20.79], [5.19, 5.54, 20.82], [0.25, 8.88, 20.84], [3.46, 1.86, 21.55], [0.71, 7.13, 21.76], [3.01, 3.62, 22.46], [7.98, 0.21, 22.49], [2.59, 6.92, 22.48], [5.55, 0.03, 22.6], [-2.49, 6.91, 22.78], [3.12, 0.28, 22.76], [8.35, 3.52, 22.73], [-0.62, 7.15, 23.52], [7.69, 1.83, 23.65], [-0.18, 8.93, 24.4], [6.09, 5.2, 24.33], [5.76, 1.76, 24.28], [-2.61, 5.18, 24.5], [-0.42, 0.85, 24.97], [-0.21, 5.61, 24.74], [5.42, 8.28, 24.44], [8.89, 1.66, 25.5], [6.13, 6.76, 25.63], [8.84, 3.54, 26.25], [-3.04, 6.82, 26.36], [4.31, 9.39, 26.18], [2.98, 7.09, 26.68], [7.96, 0.34, 26.74], [4.72, 6.14, 27.34], [5.96, 9.18, 27.54], [5.09, 4.17, 27.12], [5.77, 2.03, 46.16], [7.22, 4.67, 46.14], [5.75, 7.29, 46.15], [1.67, 9.92, 46.12], [5.56, 3.85, 46.29], [7.41, 6.49, 46.39], [0.08, 9.11, 46.34], [7.38, 1.15, 46.35], [-2.71, 7.18, 44.87], [-0.92, 9.8, 44.86], [8.34, 1.9, 44.87], [4.62, 4.53, 44.84], [2.77, 9.17, 44.81], [4.62, 1.24, 44.83], [2.84, 3.88, 44.82], [4.63, 6.46, 44.83], [5.57, 1.92, 43.23], [7.39, 4.55, 43.22], [5.56, 7.18, 43.22], [1.86, 9.81, 43.22], [5.52, 3.92, 43.24], [7.41, 6.52, 43.26], [0.06, 9.16, 43.25], [7.4, 1.21, 43.25], [-2.74, 7.19, 41.68], [-0.91, 9.81, 41.68], [8.32, 1.9, 41.68], [4.63, 4.54, 41.68], [2.76, 9.18, 41.68], [4.63, 1.25, 41.68], [2.83, 3.89, 41.68], [4.62, 6.47, 41.68], [5.56, 1.92, 40.11], [7.4, 4.54, 40.11], [5.55, 7.17, 40.11], [1.86, 9.8, 40.12], [5.53, 3.91, 40.11], [7.39, 6.52, 40.11], [0.06, 9.15, 40.12], [7.39, 1.21, 40.11], [-2.74, 7.19, 38.55], [-0.91, 9.81, 38.55], [8.32, 1.9, 38.55], [4.63, 4.54, 38.55], [2.76, 9.18, 38.55], [4.63, 1.25, 38.55], [2.83, 3.89, 38.55], [4.62, 6.47, 38.55], [5.56, 1.92, 36.98], [7.4, 4.54, 36.98], [5.55, 7.17, 36.98], [1.86, 9.8, 36.98], [5.53, 3.91, 36.98], [7.39, 6.52, 36.98], [0.06, 9.15, 36.98], [7.39, 1.21, 36.98], [-2.74, 7.19, 35.41], [-0.91, 9.81, 35.41], [8.32, 1.9, 35.41], [4.63, 4.54, 35.41], [2.76, 9.18, 35.41], [4.63, 1.25, 35.41], [2.83, 3.89, 35.41], [4.62, 6.47, 35.41], [5.56, 1.92, 33.85], [7.39, 4.54, 33.85], [5.55, 7.17, 33.83], [1.86, 9.8, 33.85], [5.53, 3.92, 33.85], [7.39, 6.52, 33.83], [0.07, 9.15, 33.86], [7.38, 1.2, 33.85], [-2.72, 7.19, 32.28], [-0.9, 9.8, 32.31], [8.33, 1.91, 32.3], [4.62, 4.52, 32.3], [2.77, 9.18, 32.31], [4.63, 1.25, 32.28], [2.82, 3.89, 32.31], [4.63, 6.46, 32.21], [5.59, 1.9, 30.68], [7.38, 4.53, 30.68], [5.62, 7.2, 30.68], [1.89, 9.81, 30.71], [5.54, 3.89, 30.74], [7.4, 6.5, 30.65], [0.11, 9.14, 30.71], [7.39, 1.2, 30.71], [-2.52, 7.27, 29.28], [-1.04, 9.95, 29.39], [8.51, 2.0, 29.34], [4.5, 4.39, 29.29], [2.86, 9.16, 29.28], [4.62, 1.24, 29.15], [2.79, 3.81, 29.27], [4.64, 6.36, 29.0], [0.24, 2.03, 46.16], [1.69, 4.67, 46.14], [0.22, 7.29, 46.15], [-3.86, 9.92, 46.12], [0.03, 3.85, 46.29], [1.87, 6.49, 46.39], [5.61, 9.11, 46.34], [1.84, 1.15, 46.35], [2.82, 7.18, 44.87], [4.61, 9.8, 44.86], [2.81, 1.9, 44.87], [-0.92, 4.53, 44.84], [-2.77, 9.17, 44.81], [10.16, 1.24, 44.83], [8.38, 3.88, 44.82], [-0.91, 6.46, 44.83], [0.03, 1.92, 43.23], [1.86, 4.55, 43.22], [0.03, 7.18, 43.22], [-3.67, 9.81, 43.22], [-0.01, 3.92, 43.24], [1.87, 6.52, 43.26], [5.59, 9.16, 43.25], [1.86, 1.21, 43.25], [2.8, 7.19, 41.68], [4.63, 9.81, 41.68], [2.79, 1.9, 41.68], [-0.9, 4.54, 41.68], [-2.77, 9.18, 41.68], [10.16, 1.25, 41.68], [8.37, 3.89, 41.68], [-0.91, 6.47, 41.68], [0.03, 1.92, 40.11], [1.86, 4.54, 40.11], [0.02, 7.17, 40.11], [-3.67, 9.8, 40.12], [-0.01, 3.91, 40.11], [1.86, 6.52, 40.11], [5.6, 9.15, 40.12], [1.85, 1.21, 40.11], [2.8, 7.19, 38.55], [4.63, 9.81, 38.55], [2.79, 1.9, 38.55], [-0.9, 4.54, 38.55], [-2.77, 9.18, 38.55], [10.16, 1.25, 38.55], [8.37, 3.89, 38.55], [-0.91, 6.47, 38.55], [0.03, 1.92, 36.98], [1.86, 4.54, 36.98], [0.02, 7.17, 36.98], [-3.67, 9.8, 36.98], [-0.01, 3.91, 36.98], [1.86, 6.52, 36.98], [5.6, 9.15, 36.98], [1.85, 1.21, 36.98], [2.8, 7.19, 35.41], [4.63, 9.81, 35.41], [2.79, 1.9, 35.41], [-0.9, 4.54, 35.41], [-2.77, 9.18, 35.41], [10.16, 1.25, 35.41], [8.37, 3.89, 35.41], [-0.91, 6.47, 35.41], [0.03, 1.92, 33.85], [1.86, 4.55, 33.85], [0.03, 7.17, 33.84], [-3.67, 9.8, 33.86], [-0.0, 3.92, 33.86], [1.87, 6.52, 33.82], [5.6, 9.14, 33.85], [1.85, 1.2, 33.86], [2.8, 7.2, 32.25], [4.63, 9.81, 32.3], [2.79, 1.9, 32.31], [-0.91, 4.54, 32.32], [-2.76, 9.17, 32.32], [10.17, 1.25, 32.3], [8.36, 3.9, 32.3], [-0.89, 6.48, 32.27], [0.04, 1.92, 30.69], [1.84, 4.53, 30.71], [0.05, 7.16, 30.64], [-3.66, 9.77, 30.72], [-0.0, 3.91, 30.76], [1.89, 6.51, 30.63], [5.63, 9.13, 30.75], [1.84, 1.16, 30.73], [2.83, 7.33, 29.17], [4.58, 9.93, 29.3], [2.93, 1.98, 29.39], [-1.08, 4.62, 29.41], [-2.67, 9.1, 29.29], [10.19, 1.26, 29.19], [8.38, 3.84, 29.23], [-0.89, 6.39, 29.16]], "largest_force_eV_per_A": 0.059}, "notes_on_the_results": {"warnings": ["TiP₂S₆'s bare levels, and so the dipole, are those of its partly filled plane, and may be far from a real surface's. So may the line-up, where the crystals hardly bond.", "The joined cell has rearranged, moving an atom of S in TiP₂S₆ by 1.9 Å, and another search could end elsewhere.", "The crystals have begun to react or mix, and the values include that. These atoms have lost at least half of their shortest bonds to their own crystal, and are bonded to the other: 1 S of TiP₂S₆ (from P to Ga).", "Alone, the slab of TiP₂S₆ has rearranged, moving an atom of Ti by 1.5 Å, much as in the joined cell. Its bare levels are that slab's, and the work is measured against it."]}, "run_times": ["structure search with the learned potential PET-MAD and D3 (282 atoms): 762 s on 16 vCPUs (Intel Xeon).", "r²SCAN+rVV10 potentials and edges of a bulk crystal in our DFT code, 2 runs (8 to 18 atoms): 8 to 48 s each on 16 vCPUs (Intel Xeon).", "HSE06 band edges of a bulk crystal in our DFT code, 2 runs (8 to 18 atoms): 14 to 22 s each on 16 vCPUs (AMD EPYC, Intel Xeon).", "r²SCAN+rVV10 relaxation of a slab in our DFT code, 3 runs (90 to 282 atoms): 76 to 648 s each on 16 vCPUs (AMD EPYC).", "r²SCAN+rVV10 single point of a slab in our DFT code, 3 runs (90 to 282 atoms): 25 to 332 s each on 16 vCPUs (AMD EPYC, Intel Xeon)."]}